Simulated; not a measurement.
{"series": "Ordered monolayers: R–SH → RS* + ½ H₂; bare WC(0001), ending in W; 5.47 molecules per nm²", "what_changes": "the tail", "about": "These values are gathered from the members' own records, and the series may have further members that aren't given here. A pair of members is compared in the methods that have both. The methods disagree on it if two put it in opposite orders, each by more than any stated margin, and it's otherwise too close to tell if one is within that margin. Signs are counted likewise. A percentage is null where the mean size is within the margin. Agreement between methods doesn't show that they're right.", "quantities": [{"quantity": "the energy of the equation, per molecule, in eV", "methods_and_checks": ["Plane-wave PAW DFT in VASP 6.6.1, at 0 K with no vibrations. rev-vdW-DF2 relaxed the structures, and r²SCAN+rVV10, optB88-vdW and BEEF-vdW are single points on those. These calculations missed our marks against measured monolayers, as their changes of work function are off by 69 to 87%, mostly too negative, and their energies are unchecked. A second, harder search of 55 random layers found a packing over 0.1 eV lower for 3 of them, by up to 0.3 eV (16%). It moved their changes of work function, which depend strongly on the packing, by about 0.14 eV (12%) on average, and by up to 1.6 eV."], "members": [{"member": "R = octyl", "rev-vdW-DF2": -2.78, "r²SCAN+rVV10": -2.84, "optB88-vdW": -2.99, "BEEF-vdW": -2.12}, {"member": "R = dodecyl", "rev-vdW-DF2": -3.12, "r²SCAN+rVV10": -3.21, "optB88-vdW": -3.47, "BEEF-vdW": -2.31}, {"member": "R = octadecyl", "rev-vdW-DF2": -3.64, "r²SCAN+rVV10": -3.73, "optB88-vdW": -4.21, "BEEF-vdW": -2.64}], "agreement": {"margin": 0.1, "all methods": {"on_each_member's_sign": {"agree": 3, "disagree": 0}, "on_each_pair's_order": {"agree": 3, "disagree": 0}}, "r²SCAN+rVV10 against rev-vdW-DF2": {"on_each_member's_sign": {"agree": 3, "disagree": 0}, "on_each_pair's_order": {"agree": 3, "disagree": 0}, "mean_difference": -0.08, "mean_absolute_difference_as_percent_of_the_mean_size": 2.5, "mean_absolute_difference_in_changes_between_members_as_percent_of_their_mean_size": 3.5}, "optB88-vdW against rev-vdW-DF2": {"on_each_member's_sign": {"agree": 3, "disagree": 0}, "on_each_pair's_order": {"agree": 3, "disagree": 0}, "mean_difference": -0.377, "mean_absolute_difference_as_percent_of_the_mean_size": 11.8, "mean_absolute_difference_in_changes_between_members_as_percent_of_their_mean_size": 41.9}, "BEEF-vdW against rev-vdW-DF2": {"on_each_member's_sign": {"agree": 3, "disagree": 0}, "on_each_pair's_order": {"agree": 3, "disagree": 0}, "mean_difference": 0.823, "mean_absolute_difference_as_percent_of_the_mean_size": 25.9, "mean_absolute_difference_in_changes_between_members_as_percent_of_their_mean_size": 39.5}}}, {"quantity": "the change of work function, in eV", "methods_and_checks": ["Plane-wave PAW DFT in VASP 6.6.1, at 0 K with no vibrations. rev-vdW-DF2 relaxed the structures, and r²SCAN+rVV10, optB88-vdW and BEEF-vdW are single points on those. These calculations missed our marks against measured monolayers, as their changes of work function are off by 69 to 87%, mostly too negative, and their energies are unchecked. A second, harder search of 55 random layers found a packing over 0.1 eV lower for 3 of them, by up to 0.3 eV (16%). It moved their changes of work function, which depend strongly on the packing, by about 0.14 eV (12%) on average, and by up to 1.6 eV."], "members": [{"member": "R = octyl", "rev-vdW-DF2": -2.39, "r²SCAN+rVV10": -2.62, "optB88-vdW": -2.34, "BEEF-vdW": -2.29}, {"member": "R = dodecyl", "rev-vdW-DF2": -2.47, "r²SCAN+rVV10": -2.72, "optB88-vdW": -2.42, "BEEF-vdW": -2.38}, {"member": "R = octadecyl", "rev-vdW-DF2": -2.47, "r²SCAN+rVV10": -2.72, "optB88-vdW": -2.42, "BEEF-vdW": -2.38}], "agreement": {"margin": 0.3, "all methods": {"on_each_member's_sign": {"agree": 3, "disagree": 0}, "on_each_pair's_order": {"agree": 0, "disagree": 0, "too_close_to_tell": 3}}, "r²SCAN+rVV10 against rev-vdW-DF2": {"on_each_member's_sign": {"agree": 3, "disagree": 0}, "on_each_pair's_order": {"agree": 0, "disagree": 0, "too_close_to_tell": 3}, "mean_difference": -0.243, "mean_absolute_difference_as_percent_of_the_mean_size": 10.0, "mean_absolute_difference_in_changes_between_members_as_percent_of_their_mean_size": null}, "optB88-vdW against rev-vdW-DF2": {"on_each_member's_sign": {"agree": 3, "disagree": 0}, "on_each_pair's_order": {"agree": 0, "disagree": 0, "too_close_to_tell": 3}, "mean_difference": 0.05, "mean_absolute_difference_as_percent_of_the_mean_size": 2.0, "mean_absolute_difference_in_changes_between_members_as_percent_of_their_mean_size": null}, "BEEF-vdW against rev-vdW-DF2": {"on_each_member's_sign": {"agree": 3, "disagree": 0}, "on_each_pair's_order": {"agree": 0, "disagree": 0, "too_close_to_tell": 3}, "mean_difference": 0.0933, "mean_absolute_difference_as_percent_of_the_mean_size": 3.8, "mean_absolute_difference_in_changes_between_members_as_percent_of_their_mean_size": null}}}]}